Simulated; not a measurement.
{"series": "Grain boundaries in Si (diamond): the misorientation of the (310) twin, on other planes through [001]", "what_changes": "the plane's inclination to (310)", "about": "These values are gathered from the members' own records, and the series may have further members that aren't given here. A pair of members is compared in the methods that have both. The methods disagree on it if two put it in opposite orders, each by more than any stated margin, and it's otherwise too close to tell if one is within that margin. Signs are counted likewise. A percentage is null where the mean size is within the margin. Agreement between methods doesn't show that they're right.", "quantities": [{"quantity": "the boundary's energy, in J/m²", "methods_and_checks": ["DFT at 0 K in the DFT code, on the lowest form that a search with potentials found, but for any that was set aside. r²SCAN relaxed it, and HSE06 and PBEsol are single points, scaled to their own bulk volumes. The parted faces keep the boundary's repeat, with no larger reconstruction, and may keep part of the boundary. A larger repeat or a further search may find a weaker cut. Our energies of semiconductors' boundaries have no lab check, as we found no usable measurement in Si or Ge."], "members": [{"member": "0.0°, Σ5 (310)[001] symmetric tilt boundary", "r²SCAN": 0.402, "HSE06": 0.402, "PBEsol": 0.319}, {"member": "11.3°, Σ5 (740)/(810)[001] asymmetric tilt boundary", "r²SCAN": 0.434, "HSE06": 0.421, "PBEsol": 0.345}, {"member": "18.4°, Σ5 (430)/(100)[001] asymmetric tilt boundary", "r²SCAN": 0.443, "HSE06": 0.415, "PBEsol": 0.352}, {"member": "26.6°, Σ5 (110)/(7-10)[001] asymmetric tilt boundary", "r²SCAN": 0.449, "HSE06": 0.429, "PBEsol": 0.357}, {"member": "45.0°, Σ5 (210)[001] symmetric tilt boundary", "r²SCAN": 0.424, "HSE06": 0.404, "PBEsol": 0.338}], "agreement": {"margin": 0.02, "all methods": {"on_each_member's_sign": {"agree": 5, "disagree": 0}, "on_each_pair's_order": {"agree": 1, "disagree": 0, "too_close_to_tell": 9}}, "HSE06 against r²SCAN": {"on_each_member's_sign": {"agree": 5, "disagree": 0}, "on_each_pair's_order": {"agree": 2, "disagree": 0, "too_close_to_tell": 8}, "mean_difference": -0.0162, "mean_absolute_difference_as_percent_of_the_mean_size": 3.8, "mean_absolute_difference_in_changes_between_members_as_percent_of_their_mean_size": 55.8}, "PBEsol against r²SCAN": {"on_each_member's_sign": {"agree": 5, "disagree": 0}, "on_each_pair's_order": {"agree": 3, "disagree": 0, "too_close_to_tell": 7}, "mean_difference": -0.0882, "mean_absolute_difference_as_percent_of_the_mean_size": 20.5, "mean_absolute_difference_in_changes_between_members_as_percent_of_their_mean_size": 20.4}}}, {"quantity": "the work of separation, in J/m²", "methods_and_checks": ["DFT at 0 K in the DFT code, on the lowest form that a search with potentials found, but for any that was set aside. r²SCAN relaxed it, and HSE06 and PBEsol are single points, scaled to their own bulk volumes. The parted faces keep the boundary's repeat, with no larger reconstruction, and may keep part of the boundary. A larger repeat or a further search may find a weaker cut. Our energies of semiconductors' boundaries have no lab check, as we found no usable measurement in Si or Ge."], "members": [{"member": "0.0°, Σ5 (310)[001] symmetric tilt boundary", "r²SCAN": 2.89, "HSE06": 2.88, "PBEsol": 2.73}, {"member": "11.3°, Σ5 (740)/(810)[001] asymmetric tilt boundary", "r²SCAN": 2.85, "HSE06": 2.86, "PBEsol": 2.72}, {"member": "18.4°, Σ5 (430)/(100)[001] asymmetric tilt boundary", "r²SCAN": 2.83, "HSE06": 2.83, "PBEsol": 2.63}, {"member": "26.6°, Σ5 (110)/(7-10)[001] asymmetric tilt boundary", "r²SCAN": 2.82, "HSE06": 2.84, "PBEsol": 2.69}, {"member": "45.0°, Σ5 (210)[001] symmetric tilt boundary", "r²SCAN": 2.96, "HSE06": 2.96, "PBEsol": 2.79}], "agreement": {"margin": 0.04, "all methods": {"on_each_member's_sign": {"agree": 5, "disagree": 0}, "on_each_pair's_order": {"agree": 5, "disagree": 0, "too_close_to_tell": 5}}, "HSE06 against r²SCAN": {"on_each_member's_sign": {"agree": 5, "disagree": 0}, "on_each_pair's_order": {"agree": 5, "disagree": 0, "too_close_to_tell": 5}, "mean_difference": 0.004, "mean_absolute_difference_as_percent_of_the_mean_size": 0.3, "mean_absolute_difference_in_changes_between_members_as_percent_of_their_mean_size": 20.6}, "PBEsol against r²SCAN": {"on_each_member's_sign": {"agree": 5, "disagree": 0}, "on_each_pair's_order": {"agree": 5, "disagree": 0, "too_close_to_tell": 5}, "mean_difference": -0.158, "mean_absolute_difference_as_percent_of_the_mean_size": 5.5, "mean_absolute_difference_in_changes_between_members_as_percent_of_their_mean_size": 52.9}}}, {"quantity": "the excess volume, in Å³/Å²", "methods_and_checks": ["DFT at 0 K in the DFT code, on the lowest form that a search with potentials found, but for any that was set aside. r²SCAN relaxed it, and HSE06 and PBEsol are single points, scaled to their own bulk volumes. The parted faces keep the boundary's repeat, with no larger reconstruction, and may keep part of the boundary. A larger repeat or a further search may find a weaker cut. Our energies of semiconductors' boundaries have no lab check, as we found no usable measurement in Si or Ge."], "members": [{"member": "0.0°, Σ5 (310)[001] symmetric tilt boundary", "r²SCAN": 0.14}, {"member": "11.3°, Σ5 (740)/(810)[001] asymmetric tilt boundary", "r²SCAN": 0.12}, {"member": "18.4°, Σ5 (430)/(100)[001] asymmetric tilt boundary", "r²SCAN": 0.1}, {"member": "26.6°, Σ5 (110)/(7-10)[001] asymmetric tilt boundary", "r²SCAN": 0.08}, {"member": "45.0°, Σ5 (210)[001] symmetric tilt boundary", "r²SCAN": 0.03}]}]}